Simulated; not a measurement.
{"formula": "Zr4TiTe8", "space_group": "C2/m", "property": "magnetic ground state among collinear orders", "method": {"name": "r²SCAN+rVV10", "program": "dft", "known_error": "On metals with no moment on V to Ni or in an f shell in our tests, it told rightly whether a magnet has a net moment or is an antiferromagnet in 4 of 7, gave moments to 7 of 18 that have no magnetic order, and made weak magnets' moments several times too large. Its competing phases and elements may have used any of our builds. Put on one zero, their energies agreed within 0.13 meV per atom in nine of ten, but about one magnetic run in fifty ended in another state."}, "notes": ["The moments are spins alone, and a site's is that within a sphere whose radius is about 0.4 of its atom's shortest bond.", "A label such as Zr2 counts that element's sites, in the structure's order.", "The values with spin–orbit coupling rest on a further run, with no atom moved and the spins started along c. All the others leave it out.", "r²SCAN+rVV10 can give a metal moments that are too large, or that the real one lacks, and can choose the wrong order."], "caution": "Some of these results are doubtful; see the notes after them.", "values": {"magnetic_order": "antiferromagnetic", "kind_of_order_is_decided_in_this_method": true, "net_moment_μB_per_formula_unit": 0.0, "site_moments_μB": {"Zr2": [0.04, -0.04], "Ti": [0.86, -0.86]}, "with_spin_orbit": {"sizes_of_spin_moments_μB": {"Ti": 0.85}}, "without_it_on_the_same_k_points": {"sizes_of_spin_moments_μB": {"Ti": 0.85}}, "list_of_orders": [{"order": "the ground state's order (spins opposed in all of the Ti–Ti pairs at 7.76 Å and none at 7.98 Å)", "energy_meV_per_magnetic_atom": -12.3}, {"order": "spins opposed in all of the Ti–Ti pairs at 7.76 Å and all at 7.98 Å", "energy_meV_per_magnetic_atom": -5.5}, {"order": "spins opposed in half of the Ti–Ti pairs at 7.76 Å and half at 7.98 Å", "energy_meV_per_magnetic_atom": -2.3}, {"order": "parallel spins", "energy_meV_per_magnetic_atom": 0}]}, "structure": {"cell": {"a": 13.293, "b": 7.99, "c": 9.576, "beta": 133.78}, "sites": [["Zr", "4g", 0, 0.2623, 0], ["Zr", "4i", 0.2511, 0, 0.5099], ["Ti", "2c", 0, 0, 0.5], ["Te", "4i", 0.0487, 0, 0.8366], ["Te", "4i", 0.4485, 0, 0.1686], ["Te", "8j", 0.2, 0.2558, 0.6701]], "relaxed_in": "r²SCAN+rVV10", "starting_structure": "a guess, made by putting other elements into another crystal's structure, and relaxing or resizing it with learned potentials"}, "ground_state": {"method": "r²SCAN+rVV10", "program": "dft", "energy_above_hull_meV_per_atom": 0}, "notes_on_the_results": {"notes": ["By their coarse meshes of k-points, the list's energies can be several meV off.", "Spins are opposed in all of the Ti–Ti pairs at 7.75 Å and in none at 7.99 Å. With its spins parallel, the net moment is 0.97 μB per formula unit, which counts the spin outside the spheres too.", "This is the lowest state found from six collinear starts. The list's distances and energies, per Ti, are from rougher runs with fewer k-points, on the structure relaxed from parallel spins. With the two compared states relaxed and with the full k-points, this state lies 9.0 meV per Ti below parallel spins. The list leaves out further states, from +1.6 up."]}}